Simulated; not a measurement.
{"formula": "Lu15YO24", "space_group": "C2", "property": "Bader charges", "method": {"name": "r²SCAN, with Bader's analysis of the density", "program": "our DFT code", "known_error": "In our tests on over 100 crystals, our DFT code's and VASP's mean charges of an element differed by 0.01 e in the median, and by about 0.3 e at most, in perchlorates, where our DFT code's match a calculation with all the electrons."}, "notes": ["A Bader charge is not an oxidation state: in a salt it's usually smaller, and in an alloy it also counts how the atoms share the space.", "Our own script averages the atoms' charges, and gives any maximum of the density on a bond between two like atoms of a non-metal or metalloid to those atoms.", "The remaining notes are on the crystal's structure and ground state.", "The gap in r²SCAN is typically 20 to 30% too narrow, by our tests."], "structure": {"cell": {"a": 14.66, "b": 10.375, "c": 10.372, "beta": 134.95}, "sites": [["Lu", "2a", 0, -0.0003, 0], ["Lu", "2a", 0, 0.5, 0], ["Lu", "2b", 0, 0.0663, 0.5], ["Lu", "4c", 0.0331, 0.2822, 0.7838], ["Lu", "4c", 0.0337, 0.7836, 0.2833], ["Lu", "4c", 0.2493, 0.0326, 0.0319], ["Lu", "4c", 0.2496, 0.0333, 0.5332], ["Lu", "4c", 0.2494, 0.2836, 0.2493], ["Lu", "4c", 0.2492, 0.7821, 0.2484], ["Y", "2b", 0, 0.5653, 0.5], ["O", "4c", 0.1083, 0.1531, 0.0111], ["O", "4c", 0.1082, 0.653, 0.2055], ["O", "4c", 0.1083, 0.9131, 0.511], ["O", "4c", 0.1104, 0.4108, 0.71], ["O", "4c", 0.1192, 0.8808, 0.9778], ["O", "4c", 0.1201, 0.1859, 0.4789], ["O", "4c", 0.1199, 0.381, 0.2618], ["O", "4c", 0.1214, 0.6862, 0.7648], ["O", "4c", 0.1522, 0.1404, 0.7821], ["O", "4c", 0.1522, 0.4247, 0.0227], ["O", "4c", 0.1531, 0.9247, 0.2829], ["O", "4c", 0.1549, 0.6437, 0.5235]], "relaxed_in": "r²SCAN", "starting_structure": "a guess, made by putting other elements into another crystal's structure, and relaxing or resizing it with learned potentials"}, "values": {"mean_charges_e": {"Lu": 2.18, "Y": 2.2, "O": -1.46}, "mean_basin_volumes_Å3": {"Lu": 12.3, "Y": 12.7, "O": 15.1}}, "ground_state": {"method": "r²SCAN", "program": "our DFT code", "energy_above_hull_meV_per_atom": 1, "magnetic_order": "none"}, "run_times": {"this_property": ["Our DFT code, r²SCAN single point with Bader charges (40 atoms, 72 k-points): 73 s on 16 vCPUs (AMD EPYC)."]}}